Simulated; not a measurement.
{"formula": "Sr3As2", "space_group": "I-42d", "property": "effective masses", "method": {"name": "r²SCAN+rVV10 without spin–orbit coupling or phonons, as the bare bands' conductivity masses, averaged over each edge's carriers at 300 K", "program": "The DFT code and BoltzTraP2 26.3.1"}, "notes": ["A carrier's mass is the harmonic mean over directions.", "The distance to the next band is the least at one k-point, among the states within 0.1 eV of the edge.", "A density-of-states mass gives the effective density of states at 300 K, and can lie under the conductivity mass where a band isn't parabolic.", "Spin–orbit coupling splits a degenerate valence top, and can make the holes' density-of-states mass lighter.", "The calculated cell is nearly 3 copies of a smaller one. That folds the bands, so the next band can be the same one, brought from another wavevector."], "caution": "Some of these results are doubtful; see the notes after them.", "structure": {"cell": {"a": 9.496, "c": 28.368}, "sites": [["Sr", "16e", 0.0625, 0.1878, 0.0652], ["Sr", "16e", 0.0692, 0.1907, 0.3905], ["Sr", "16e", 0.0818, 0.1618, 0.7315], ["As", "8c", 0, 0, 0.1634], ["As", "8d", 0.3791, 0.25, 0.125], ["As", "16e", 0.1469, 0.2398, 0.2876]], "relaxed_in": "r²SCAN+rVV10", "starting_structure": "a guess, made by putting other elements into another crystal's structure, and relaxing or resizing it with learned potentials"}, "values": {"electron_mass_mₑ": 0.23, "electron_masses_by_direction_mₑ": {"in the ab plane": 0.26, "along c": 0.19}, "electron_density_of_states_mass_mₑ": 0.18, "effective_density_of_conduction_states_at_300_K_per_cm3": 2e+18, "distance_to_the_next_conduction_band_eV": 0.65, "hole_mass_mₑ": 0.88, "hole_masses_by_direction_mₑ": {"in the ab plane": 0.68, "along c": 2.2}, "hole_density_of_states_mass_mₑ": 1.3, "effective_density_of_valence_states_at_300_K_per_cm3": 3.9e+19, "distance_to_the_next_valence_band_eV": 0.0}, "ground_state": {"method": "r²SCAN+rVV10", "program": "dft", "energy_above_hull_meV_per_atom": 15, "magnetic_order": "none"}, "notes_on_the_results": {"notes": ["Two bands meet at the valence top, to within 5 meV.", "The gap of these bands, 0.22 eV, is well under HSE06's, 0.48, so a light band's mass is probably too light.", "The remaining notes are on the crystal's structure and ground state.", "The crystal lies 15 meV per atom above another structure of this formula, one built by analogy with a form of Sc₃As₂, in space group Pnma.", "In r²SCAN+rVV10, a gap as narrow as this crystal's is often half the real one, or less."], "on_the_method": {"known_error": "These bands' gap is far from HSE06's, which our tests don't cover, and a light band's mass can then be off by a factor of two or more."}}, "run_times": {"this_property": ["r²SCAN+rVV10 single point with band energies, 6 runs (40 atoms, 32 k-points): from 50 s (bands at 9 k-points) to 17 min (bands at 320 k-points) on 16 vCPUs (Intel Xeon), summing to 41 min.", "BoltzTraP2, band interpolation and Boltzmann transport (40 atoms, 8 bands, 171 irreducible k-points): 3 s on 4 vCPUs (Intel Xeon).", "Together these used 11 vCPU-hours."]}}